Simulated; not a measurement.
{"formula": "Y3ZnSn2", "space_group": "Pnma", "property": "Bader charges", "method": {"name": "r²SCAN, with Bader's analysis of the density", "program": "our DFT code", "known_error": "In our tests on over 100 crystals, our DFT code's and VASP's mean charges of an element differed by 0.01 e in the median, and by about 0.3 e at most, in perchlorates, where our DFT code's match a calculation with all the electrons."}, "notes": ["Sites are numbered by element in the order of the structure's list, and are given only where an element's atoms differ by 0.05 e or more.", "A Bader charge is not an oxidation state: in a salt it's usually smaller, and in an alloy it also counts how the atoms share the space.", "Our own script averages the atoms' charges, and gives any maximum of the density on a bond between two like atoms of a non-metal or metalloid to those atoms.", "Electrons between the atoms, as in an electride, count as an atom's unless the density has a maximum there.", "The values leave out spin–orbit coupling."], "caution": "The crystal's structure or ground state is in some doubt; see the notes after the results.", "structure": {"cell": {"a": 12.039, "b": 4.434, "c": 11.856}, "sites": [["Y", "4c", 0.0516, 0.25, 0.1247], ["Y", "4c", 0.2115, 0.25, 0.7994], ["Y", "4c", 0.3694, 0.25, 0.0645], ["Zn", "4c", 0.1424, 0.25, 0.3555], ["Sn", "4c", 0.3127, 0.25, 0.5038], ["Sn", "4c", 0.4834, 0.25, 0.8203]], "relaxed_in": "r²SCAN", "starting_structure": "a guess, made by putting other elements into a known structure and scaling its cell"}, "values": {"mean_charges_e": {"Y": 1.53, "Zn": -0.9, "Sn": -1.84}, "charges_of_unlike_sites_e": {"Y1": 1.57, "Y2": 1.5, "Y3": 1.51, "Sn1": -1.96, "Sn2": -1.71}, "mean_basin_volumes_Å3": {"Y": 18.8, "Zn": 23.3, "Sn": 39.4}}, "ground_state": {"method": "r²SCAN", "program": "our DFT code", "energy_above_hull_meV_per_atom": 37, "magnetic_order": "ferromagnetic", "kind_of_order_is_decided_in_this_method": false}, "notes_on_the_results": {"notes": ["The remaining notes are on the crystal's structure and ground state.", "The magnetic order is undecided, since the lowest states are too close to rank with confidence. DFT often gives a metal weak moments that the real one lacks, so this one's may not be real."]}, "run_times": {"this_property": ["Our DFT code, r²SCAN single point with Bader charges (24 atoms, 144 k-points, spin-polarised): 2.9 min on 16 vCPUs (Intel Xeon)."]}}